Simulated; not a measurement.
{"formula": "La5Ir6In11", "space_group": "Cmmm", "property": "plasma frequency and Fermi velocity", "method": {"name": "r²SCAN", "program": "The DFT code and BoltzTraP2 26.3.1", "known_error": "In our tests on 28 metals, its plasma frequencies missed the measured ones by 13% in the median and were mostly too high, most of all in the magnets Fe and FeSn, at 1.7 and 2.6 times the measured."}, "notes": ["BoltzTraP2 interpolated the bands from 473 irreducible k-points. The sums over the Fermi surface are at 300 K, without spin–orbit coupling. The plasma frequency is Drude's, unscreened. All electrons are taken to have one mean free path λ, which isn't calculated. Correlations that make electrons heavier are left out."], "values": {"plasma_frequency_eV": 2.67, "rms_fermi_velocity_1e5_m_per_s": 3.99, "resistivity_times_mean_free_path_1e-16_ohm_m2": 30.3, "lowest_plasma_frequency_eV": 1.3, "highest_plasma_frequency_eV": 4.05, "resistivity_times_mean_free_path_along_best_axis_1e-16_ohm_m2": 14.0, "resistivity_times_mean_free_path_along_worst_axis_1e-16_ohm_m2": 109}, "structure": {"cell": {"a": 15.119, "b": 15.08, "c": 4.477}, "sites": [["La", "2a", 0, 0, 0], ["La", "8q", 0.1329, 0.3216, 0.5], ["Ir", "4i", 0, 0.3993, 0], ["Ir", "8q", 0.0873, 0.1371, 0.5], ["In", "2c", 0.5, 0, 0.5], ["In", "4g", 0.3446, 0, 0], ["In", "4h", 0.2064, 0, 0.5], ["In", "4i", 0, 0.2196, 0], ["In", "8p", 0.1939, 0.1497, 0]], "relaxed_in": "r²SCAN", "starting_structure": "a guess, made by putting other elements into another crystal's structure, and relaxing or resizing it with learned potentials"}, "ground_state": {"method": "r²SCAN", "program": "dft", "energy_above_hull_meV_per_atom": 0, "magnetic_order": "none"}, "notes_on_the_results": {"notes": ["The plasma frequency is 4.05 eV along c, 1.81 along b and 1.30 along a, with a root mean square of 2.67. On their own k-mesh, these sums have 0.40 states per eV and atom at the Fermi level.", "The resistivity times λ is 14.0 × 10⁻¹⁶ Ω m² along c, 54.8 along b and 109 along a, with a harmonic mean of 30.3."]}, "run_times": {"this_property": ["r²SCAN single point with band energies, 7 runs (22 atoms, 90 k-points): from 18 s (bands at 78 k-points) to 2.8 min (bands at 473 k-points) on 16 vCPUs, summing to 8.6 min.", "BoltzTraP2, band interpolation and Boltzmann transport, 4 runs (22 atoms, 11 bands): from 5 s (36 irreducible k-points) to 7 s (473 irreducible k-points) on 4 vCPUs (AMD EPYC), summing to 22 s.", "Together these used 2.3 vCPU-hours."]}}